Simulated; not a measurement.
{"formula": "AcSb5O12", "space_group": "R-3m", "property": "orbital make-up of the electronic states", "method": {"name": "r²SCAN, with Löwdin's projections of the states", "program": "our DFT code", "known_error": "In our tests on 61 crystals, our DFT code and VASP agreed within 0.05 eV on a centre and 1 point on a share nine times in ten, but another choice of orbitals often changes a share by 10 to 60% of itself, and typically moves a centre by 0.1 eV, or by 0.3 for an early metal's d and 0.7 for a metal's p."}, "notes": ["Our DFT code projects the states on free atoms' orbitals, made orthogonal by Löwdin's method, and our own script averages over energy, so counts and shares are approximate.", "A shell's centre is the mean energy of the middle 80% of its filled states, over all its element's atoms, and its marks are the means around their 10% and 90% points. Its count includes its share of the bonds, so a formally empty shell has one too.", "What a shell has below the lowest energy that is counted, as in the 2s bands of N, O and F, is left out, so its count can be short.", "Energies are from the valence-band top, and states are counted down to −12 eV, or −17 for Sb 5s. A shell may have gaps between its marks, so its centre is a mean and needn't be a level. Weight in a distant band can pull a mark far out, and the centre too.", "The shares of the highest filled and the lowest empty state are means over any states that are degenerate with them. Those within 0.3 eV can differ, since a flatter band nearby can outweigh that state.", "The rest of the states lies in shells that aren't named, such as most elements' outer s, or in no orbital, as between the atoms. Most metals' empty p shells aren't projected on, so their neighbours' counts and shares take in part of that weight.", "The d shell of Ac is wide enough to take in part of the neighbours' states, so its weight in the filled states can be too high.", "The f shell of Ac is empty in the free atom, so its count is mixed in from other states, and its weight in the filled states depends much on the projection.", "These states are calculated without spin–orbit coupling, which would split Sb 5p.", "The remaining notes are on the crystal's structure and ground state.", "The gap in r²SCAN is typically 20 to 30% too narrow, by our tests."], "structure": {"cell": {"a": 7.331, "c": 16.994}, "sites": [["Ac", "3a", 0, 0, 0], ["Sb", "6c", 0, 0, 0.3428], ["Sb", "9d", 0.5, 0, 0.5], ["O", "18h", 0.125, 0.875, 0.1357], ["O", "18h", 0.1313, 0.8687, 0.7193]], "relaxed_in": "r²SCAN", "starting_structure": "a guess, made by putting other elements into another crystal's structure, and relaxing or resizing it with learned potentials"}, "values": {"filled_shells": {"Ac 6d": {"electrons_per_atom": 1.0, "centre_eV": -2.51, "lower_mark_eV": -5.0, "upper_mark_eV": -1.2}, "Ac 5f": {"electrons_per_atom": 0.4, "centre_eV": -2.4, "lower_mark_eV": -7.2, "upper_mark_eV": -0.7}, "Sb 5s": {"electrons_per_atom": 1.0, "centre_eV": -6.39, "lower_mark_eV": -9.0, "upper_mark_eV": -0.5}, "Sb 5p": {"electrons_per_atom": 1.2, "centre_eV": -3.71, "lower_mark_eV": -6.4, "upper_mark_eV": -0.8}, "O 2p": {"electrons_per_atom": 5.0, "centre_eV": -2.23, "lower_mark_eV": -6.0, "upper_mark_eV": -0.5}}, "shares_within_0.3_eV_of_the_valence_band_top_percent": {"O 2p": 72, "Sb 5s": 14, "Sb 5p": 12, "the rest": 2}, "shares_within_0.3_eV_of_the_conduction_band_bottom_percent": {"Sb 5s": 32, "O 2p": 26, "Sb 5p": 24, "the rest": 17}, "shares_of_the_highest_filled_state_percent": {"O 2p": 80, "Sb 5s": 10, "Sb 5p": 8, "the rest": 2}, "shares_of_the_lowest_empty_state_percent": {"Sb 5p": 34, "Sb 5s": 27, "O 2p": 19, "Ac 6d": 1, "the rest": 20}}, "ground_state": {"method": "r²SCAN", "program": "our DFT code", "energy_above_hull_meV_per_atom": 0, "magnetic_order": "none"}, "run_times": {"this_property": ["Our DFT code, r²SCAN single point with density of states (18 atoms, 5×5×5 k-mesh, 10×10×10 k-mesh for the density of states): 34 s on 16 vCPUs (Intel Xeon)."]}}